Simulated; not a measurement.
{"material": "amorphous Sr₄₅Si₃₉Al₁₆ oxide", "family": "silicate, aluminate and oxynitride glasses", "design": {"Al": 16, "Mg": 0, "Sr": 45, "La": 0, "Y": 0, "Sc": 0, "Ta": 0, "Ti": 0, "nitrogen": 0}, "nominal_atomic_percent": {"Sr": 18.22, "Si": 15.79, "Al": 6.48, "O": 59.51}, "method": "One small cell of this glass, which a learned potential quenched from the melt. r²SCAN in the DFT code relaxed the atoms without spin, in a cell whose volume the potential had set, and HSE06 was run on the result. A gap lies between a cell's highest filled and lowest empty levels at Γ, so tail and defect states count. The formation energy is from the elements' crystals and O₂ and N₂ molecules, with no correction. The quench is many orders of magnitude faster than any real melt's, and the glass has no hydrogen or pores, so a deposited film may be denser or lighter. This composition may crystallise or unmix when it is really melted.", "check_against_measurements": "None of these values has been checked against measurements.", "atoms_in_the_cell": {"Al": 6, "O": 47, "Si": 12, "Sr": 14}, "shows_crystalline_order": false, "formation_energy_ev_per_atom": -3.172, "r2scan_gap_ev": 4.499, "hse06_gap_ev": 5.548, "relaxation": {"converged": true, "steps": 7, "energy_change_ev": -0.079, "largest_force_left_ev_per_angstrom": 0.033}, "structure_from_the_learned_potential": {"cubic_cell_side_angstrom": 10.565, "positions_angstrom": {"Al": [[1.92, 6.134, 0.211], [6.919, 1.808, 0.281], [4.585, 2.806, 9.099], [6.743, 0.523, 4.36], [6.619, 8.233, 5.48], [8.872, 8.114, 7.322]], "O": [[2.417, 1.851, 0.824], [9.952, 8.261, 5.975], [5.627, 6.913, 9.632], [10.071, 1.773, 7.811], [7.452, 9.736, 5.167], [5.206, 2.088, 10.539], [2.83, 2.104, 3.556], [9.526, 3.019, 2.714], [5.296, 3.725, 6.183], [9.097, 9.477, 8.39], [7.446, 8.294, 1.54], [4.518, 9.183, 8.981], [5.092, 4.483, 9.138], [8.233, 2.182, 9.756], [5.333, 1.055, 5.238], [5.171, 1.713, 7.828], [6.986, 2.483, 1.879], [4.975, 5.422, 1.19], [1.085, 9.198, 3.259], [4.258, 7.063, 7.394], [1.3, 9.485, 0.65], [2.158, 4.43, 0.566], [7.313, 5.073, 10.405], [1.427, 3.853, 5.208], [3.089, 6.475, 5.189], [3.171, 2.117, 6.168], [4.909, 8.401, 5.138], [0.262, 2.764, 10.229], [1.649, 7.02, 1.698], [0.26, 6.045, 10.087], [3.461, 8.982, 2.147], [2.989, 6.979, 9.694], [0.892, 5.605, 7.487], [9.124, 6.711, 8.341], [0.911, 1.234, 5.056], [9.445, 4.21, 8.591], [2.605, 8.931, 6.252], [2.804, 2.929, 9.024], [6.821, 0.022, 0.225], [7.062, 6.916, 4.382], [7.429, 4.461, 3.402], [7.799, 1.924, 4.363], [6.285, 10.377, 2.801], [9.4, 6.235, 3.334], [8.892, 10.405, 1.89], [7.123, 7.883, 7.084], [8.645, 5.141, 5.675]], "Si": [[5.762, 5.425, 10.363], [1.905, 2.991, 10.394], [4.294, 7.604, 8.966], [8.161, 5.69, 4.24], [1.858, 8.631, 1.935], [4.834, 2.202, 6.285], [3.639, 7.739, 5.994], [2.064, 2.4, 4.943], [10.304, 5.644, 8.568], [9.634, 2.626, 9.076], [7.355, 9.906, 1.629], [7.969, 2.916, 3.079]], "Sr": [[4.254, 3.273, 2.024], [7.039, 5.371, 7.633], [0.58, 10.233, 6.971], [0.705, 6.316, 5.087], [3.283, 10.277, 4.301], [5.321, 7.401, 2.548], [9.729, 2.938, 5.747], [9.257, 4.93, 1.167], [3.748, 10.485, 0.24], [9.278, 8.709, 3.715], [9.647, 8.612, 10.504], [3.078, 4.747, 7.029], [0.496, 1.097, 2.25], [6.681, 10.201, 8.266]]}}, "structure_relaxed_by_dft": {"cubic_cell_side_angstrom": 10.565, "positions_angstrom": {"Al": [[1.913, 6.143, 0.209], [6.926, 1.84, 0.3], [4.597, 2.806, 9.105], [6.737, 0.527, 4.361], [6.619, 8.234, 5.468], [8.874, 8.102, 7.309]], "O": [[2.393, 1.866, 0.851], [9.957, 8.244, 5.973], [5.624, 6.916, 9.64], [10.044, 1.732, 7.845], [7.452, 9.739, 5.165], [5.206, 2.1, 10.556], [2.813, 2.057, 3.573], [9.519, 3.018, 2.723], [5.298, 3.72, 6.177], [9.078, 9.452, 8.393], [7.441, 8.336, 1.542], [4.494, 9.17, 8.985], [5.114, 4.476, 9.131], [8.264, 2.245, 9.822], [5.325, 1.06, 5.24], [5.182, 1.712, 7.833], [6.968, 2.504, 1.901], [4.991, 5.406, 1.194], [1.097, 9.211, 3.235], [4.244, 7.041, 7.401], [1.282, 9.512, 0.626], [2.204, 4.443, 0.555], [7.331, 5.106, 10.4], [1.418, 3.83, 5.191], [3.102, 6.452, 5.177], [3.171, 2.122, 6.177], [4.905, 8.389, 5.152], [0.285, 2.812, 10.209], [1.589, 7.051, 1.671], [0.258, 6.025, 10.071], [3.454, 8.969, 2.095], [2.984, 6.988, 9.708], [0.901, 5.612, 7.476], [9.125, 6.707, 8.338], [0.896, 1.216, 5.092], [9.457, 4.201, 8.534], [2.584, 8.9, 6.238], [2.817, 2.91, 9.037], [6.868, 0.053, 0.228], [7.095, 6.943, 4.358], [7.436, 4.477, 3.402], [7.794, 1.936, 4.371], [6.264, 10.404, 2.797], [9.405, 6.244, 3.318], [8.883, 10.439, 1.955], [7.121, 7.867, 7.071], [8.665, 5.165, 5.66]], "Si": [[5.773, 5.424, 10.356], [1.924, 3.008, 10.403], [4.287, 7.588, 8.968], [8.175, 5.703, 4.229], [1.845, 8.652, 1.901], [4.831, 2.201, 6.29], [3.636, 7.714, 5.999], [2.049, 2.371, 4.956], [10.31, 5.639, 8.545], [9.644, 2.642, 9.079], [7.363, 9.944, 1.645], [7.962, 2.931, 3.095]], "Sr": [[4.245, 3.284, 2.07], [7.038, 5.356, 7.613], [0.59, 10.187, 6.992], [0.706, 6.309, 5.084], [3.284, 10.231, 4.297], [5.335, 7.398, 2.513], [9.74, 2.955, 5.786], [9.277, 4.905, 1.172], [3.697, 10.496, 0.202], [9.296, 8.708, 3.712], [9.621, 8.559, 10.491], [3.086, 4.733, 6.994], [0.481, 1.096, 2.265], [6.671, 10.148, 8.297]]}}, "run_times": ["a learned potential's quench at 7 K/ps in LAMMPS, 4 melts to a run, 4 runs (400 atoms): 3,123 to 3,613 s each on 4 vCPUs (AMD EPYC).", "a learned potential's quench of 6 small cells in LAMMPS (79 atoms): 204 s on 4 vCPUs (AMD EPYC).", "r²SCAN relaxation, 6 runs (79 atoms): 37 to 92 s each on 16 vCPUs (AMD EPYC, Intel Xeon).", "r²SCAN single point, 6 runs (79 atoms): 6 to 15 s each on 16 vCPUs (AMD EPYC, Intel Xeon).", "HSE06 single point, 6 runs (79 atoms): 13 to 32 s each on 16 vCPUs (AMD EPYC)."]}